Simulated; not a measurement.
{"property": "nucleation of a metal on a surface: a small cluster, flat against heaped", "metal": "Ru", "atoms": 4, "substrate": "TiN(111), with a full layer of O in the places of the next N, and H on one O in three", "series": ["Ru clusters on TiN(111), with a full layer of O in the places of the next N, and H on one O in three, by the number of atoms", "Clusters of 4 atoms on TiN(111), with a full layer of O in the places of the next N, and H on one O in three, by the metal", "Clusters of 4 Ru atoms, by the substrate"], "slab": "The slab was cut from the bulk crystal, with 7 atomic layers, of which 4 are Ti. The lowest 3 are held at the bulk's places. A held layer of O covers its back. Its cell has 112 atoms. The full, ordered layer is an idealised ending.", "method": "Plane-wave PAW DFT, with a dipole correction, a 3×3 k-mesh and 0.15 eV of Gaussian smearing, from which the energies are extrapolated to none. r²SCAN+rVV10 (cutoff 570 eV) chose the structures. RPBE (510 eV) and PBEsol (510 eV) relaxed those again wherever they give a value, with no wider search. All are on r²SCAN+rVV10's lattice. In the DFT code each final energy had a search for lower electronic states with collinear spins, which doesn't try every magnetic order. There is no spin–orbit, zero-point or thermal term, and no vibrations were calculated. The free atom is in each method's lowest state, which needn't be the real atom's.", "search": "The learned potentials PET-MAD-S v1.6.0 and PET-OMat-S v1.0.0 (with D3) and a third one relaxed 450 random, grown and altered starts, and any that split or came within 4.3 Å of its periodic image was dropped. r²SCAN+rVV10 at 450 eV on a 2×2 k-mesh shifted off Γ began to relax 19 of their low structures, and went on with 11, of which 6 had the full settings. A potential also chose some of the relaxations' steps, but every structure here ends on DFT's own forces (at most 0.06 eV/Å, or 0.08 in the other relaxed methods).", "definitions": "A cluster is heaped if an atom sits on top of others, or stands over 1.2 Å above one and clearly further from the slab, so an upright one counts. Any other is called flat, and can be tilted, puckered or even three-dimensional. Either may be a saddle. One under which a bond of the slab has parted counts apart, as reacted. Reactions, alloying and defects weren't searched for. But for their difference, the energies are of the lower of flat and heaped, and a positive binding is a gain.", "known_errors": "This method missed our own marks against measurements. In r²SCAN+rVV10, dimers' binding on metals had a median error of 47% (0.09 eV; always guessing the measured median gives 34%), too strong in 6 of 14, with the right sign in 10 of 11 changes over 0.1 eV. Lone atoms' binding, nearly all on metals, had a median error of 26% (0.53 eV; always guessing the measured median gives 15%), too strong in 21 of 26, with the right sign in 48 of 62 changes over 0.1 eV. Whether the flat cluster of six is the lower gave the observed wetting in 50 of 59 pairs, and wrongly said 'wets' in 9 and 'does not wet' in 0, while guessing that metals alone are wetted gets 50. No nitride, silica or passivated face was among these. A search of twice the effort from another seed, on 25 random pairs of this sort, ended over 0.1 eV lower for 8 of 129 structures and as much higher for 1 (by at most 1.2 eV, or 11% of that one's binding against free atoms). It found 6 forms that the first hadn't, and missed 3. With a denser mesh (and a metal one layer thicker) or a wider sheet, the binding per atom of 12 clusters of four against free atoms moved by at most 0.09 eV (2%). Heaped less flat moved by at most 0.11 eV (10% of its mean size), but for one case whose new search missed the lowest heap, by 2.0 eV.", "doubts": ["Some of these results are doubtful; see the notes after them."], "energies_eV": {"heaped less flat, for the whole cluster (positive if flat is lower)": {"r²SCAN+rVV10": -1.5, "RPBE": -2.54}, "binding per atom, against lone adatoms": {"r²SCAN+rVV10": 1.58, "RPBE": 2.01, "PBEsol": 1.45}, "binding of the last atom, against a lone adatom": {"r²SCAN+rVV10": 2.15, "RPBE": 3.04, "PBEsol": 2.82}, "energy per atom over the bulk metal": {"r²SCAN+rVV10": 3.38, "RPBE": 2.93, "PBEsol": 3.54}, "binding per atom, against free atoms": {"r²SCAN+rVV10": 3.29, "RPBE": 3.04, "PBEsol": 4.23}, "binding against two clusters, of 2 and 2 atoms": {"r²SCAN+rVV10": 3.18, "RPBE": 3.96, "PBEsol": 3.87}}, "agreement_on_the_sign": {"heaped less flat, for the whole cluster (positive if flat is lower)": "all 2 methods agree", "binding per atom, against lone adatoms": "all 3 methods agree"}, "changes_of_form": ["In PBEsol the flat cluster reacted with the surface.", "Of the flat structures that r²SCAN+rVV10 followed, 2 became heaped, 1 reacted with the surface and 2 came too near its periodic image. So the one that is given may be barely stable, or a saddle.", "The methods' values for the heaped cluster are of unlike magnetic states, whose atoms' moments sum to 6.9 μB in r²SCAN+rVV10, 0.6 μB in RPBE and 2.5 μB in PBEsol."], "reacted_over_the_lowest_intact_in_r²SCAN+rVV10_eV": -1.12, "structures_in_r²SCAN+rVV10": {"surface_cell_ang": [[10.35, 0.0], [-5.17, 8.96]], "flat": {"shape": "planar", "raised_atoms": 0, "distances_between_neighbours_ang": [2.25, 2.27, 2.3], "each_atom's_nearest_in_the_slab_ang": ["O 2.01", "O 2.08", "O 2.15", "O 2.12"], "heights_over_the_clean_slab's_highest_atom_but_H_ang": [1.81, 1.95, 2.06, 1.98], "largest_move_of_a_slab_atom_but_H_ang": 0.11, "bader_charge_e": 0.88, "atoms'_Hirshfeld_moments_muB": [-1.2, 2.6, 2.0, -2.6], "moment_of_the_cell_muB": 0.9, "work_function_eV": 4.36, "binding_within_the_cluster_lifted_off_and_frozen_eV": 7.74, "binding_of_that_frozen_cluster_to_the_slab_eV": 3.91, "distance_to_its_periodic_image_ang": 6.3, "atoms_from_its_middle_ang": ["Ru -0.90 -1.07 -0.14", "Ru 1.00 2.28 0.01", "Ru -1.02 1.19 0.11", "Ru 0.91 -2.40 0.03"], "nearest_slab_atoms_ang": ["O -1.39 -1.60 -2.02", "O 1.25 2.90 -1.97", "O 1.25 -3.05 -1.96", "O -1.37 1.42 -2.00", "H 1.19 -0.03 -1.05", "O 1.30 -0.07 -2.04", "H -1.25 -4.46 -0.98", "Ti -0.53 -0.08 -3.12", "H -1.24 4.35 -0.97", "H -3.94 -0.10 -0.98"]}, "heaped": {"shape": "planar", "raised_atoms": 2, "distances_between_neighbours_ang": [2.25, 2.26, 2.28, 2.28, 3.2, 3.21], "each_atom's_nearest_in_the_slab_ang": ["H 2.91", "O 2.04", "O 2.04", "H 2.89"], "heights_over_the_clean_slab's_highest_atom_but_H_ang": [3.54, 1.96, 1.96, 3.52], "largest_move_of_a_slab_atom_but_H_ang": 0.09, "bader_charge_e": 0.55, "atoms'_Hirshfeld_moments_muB": [1.9, 1.5, 1.5, 1.9], "moment_of_the_cell_muB": 7.0, "work_function_eV": 3.65, "binding_within_the_cluster_lifted_off_and_frozen_eV": 10.31, "binding_of_that_frozen_cluster_to_the_slab_eV": 2.83, "distance_to_its_periodic_image_ang": 7.7, "atoms_from_its_middle_ang": ["Ru -1.39 0.15 0.79", "Ru -0.56 -1.28 -0.79", "Ru 1.39 -0.16 -0.78", "Ru 0.56 1.29 0.78"], "nearest_slab_atoms_ang": ["O 1.80 -0.05 -2.78", "O -0.87 -1.59 -2.78", "H -0.80 1.38 -1.77", "H 1.74 -3.03 -1.78", "O -0.84 1.44 -2.75"]}, "reacted": {"shape": "three-dimensional", "distances_between_neighbours_ang": [2.28, 2.3, 2.38, 2.4], "each_atom's_nearest_in_the_slab_ang": ["H 1.60, O 2.06, O 2.31, O 2.32", "H 2.72, H 2.79", "H 1.57", "O 2.13, O 2.19"], "heights_over_the_clean_slab's_highest_atom_but_H_ang": [1.37, 2.84, 3.31, 1.48], "slab_bonds_parted": {"H–O": 2}, "largest_move_of_a_slab_atom_but_H_ang": 0.14, "bader_charge_e": 1.39, "atoms'_Hirshfeld_moments_muB": [0.3, 1.6, 1.2, 1.8], "moment_of_the_cell_muB": 5.0, "work_function_eV": 3.9, "distance_to_its_periodic_image_ang": 7.4, "atoms_from_its_middle_ang": ["Ru 1.65 -1.04 -0.88", "Ru -0.09 -0.89 0.59", "Ru -0.14 1.36 1.06", "Ru -1.43 0.57 -0.77"], "nearest_slab_atoms_ang": ["H 1.15 1.58 0.19", "H 2.22 -2.22 0.03", "O 0.91 -2.35 -2.30", "O -1.73 -0.88 -2.31", "O -1.74 2.12 -2.28", "O 0.97 0.60 -2.36", "O 3.45 -0.89 -2.33", "Ti 1.75 -0.88 -3.46", "Ti -0.81 0.62 -3.35", "H -4.39 0.62 -1.28", "H 3.38 -3.73 -1.29", "O -4.31 0.61 -2.24"]}}, "lone_adatom": {"binding_against_the_free_atom_eV": {"r²SCAN+rVV10": 1.71, "RPBE": 1.03, "PBEsol": 2.78}, "in_r²SCAN+rVV10": {"each_atom's_nearest_in_the_slab_ang": ["O 1.97, O 1.97"], "heights_over_the_clean_slab's_highest_atom_but_H_ang": [0.86], "largest_move_of_a_slab_atom_but_H_ang": 0.3, "bader_charge_e": 0.22, "atoms'_Hirshfeld_moments_muB": [1.1], "moment_of_the_cell_muB": 1.0, "work_function_eV": 3.27}}, "free_atom's_unpaired_electrons": {"r²SCAN+rVV10": 4.0, "RPBE": 4.0, "PBEsol": 4.0}, "bulk_metal_cohesive_energy_eV": {"r²SCAN+rVV10": 6.67, "RPBE": 5.98, "PBEsol": 7.77}, "clean_slab_in_r²SCAN+rVV10": {"work_function_eV": 3.55}, "other_runs": "Those of the lone adatom, the clean slab and the other references are in this pair's record of two atoms, and each smaller cluster's in its own.", "notes_on_the_results": {"doubts": ["With 1, 2, 3 and 4 Ru a reacted structure lies lower in r²SCAN+rVV10, so the intact ones that the energies use are only metastable."]}, "run_times": ["relaxations with a learned potential, and not DFT, 5 runs (116 atoms): 1 to 19 s each on one shared H100.", "search for a cluster's structures on the learned potential PET-MAD-S v1.6.0 (116 atoms): 586 s on 8 vCPUs (Intel Xeon).", "search for a cluster's structures on the learned potential PET-OMat-S v1.0.0 (116 atoms): 405 s on 8 vCPUs (Intel Xeon).", "r²SCAN+rVV10 points of a first look at a cluster, in the DFT code, 7 runs (116 atoms): 102 to 442 s each on 16 vCPUs (AMD EPYC, Intel Xeon).", "r²SCAN+rVV10 points of a first look at a cluster (first steps chosen on PET-MAD-S v1.6.0, corrected to them), in the DFT code, 6 runs (116 atoms): 143 to 405 s each on 16 vCPUs (AMD EPYC, AMD EPYC 9755, Intel Xeon).", "r²SCAN+rVV10 points of a first look at a cluster (first steps chosen on PET-OMat-S v1.0.0, corrected to them), in the DFT code, 6 runs (116 atoms): 117 to 576 s each on 16 vCPUs (AMD EPYC, AMD EPYC 9755, Intel Xeon, Intel Xeon 6975P-C).", "r²SCAN+rVV10 points that relax a cluster (first steps chosen on PET-MAD-S v1.6.0, corrected to them), in the DFT code, 5 runs (116 atoms): 346 to 1,413 s each on 16 vCPUs (AMD EPYC, AMD EPYC 9755, Intel Xeon, Intel Xeon 6975P-C).", "r²SCAN+rVV10 points that relax a cluster (first steps chosen on PET-OMat-S v1.0.0, corrected to them), in the DFT code, 3 runs (116 atoms): 328 to 2,718 s each on 16 vCPUs (AMD EPYC 9755, Intel Xeon, Intel Xeon 6975P-C).", "r²SCAN+rVV10 points that relax a cluster, in the DFT code (116 atoms): 234 s on 16 vCPUs (AMD EPYC 9755).", "r²SCAN+rVV10 points that relax a cluster, with the search for lower states (first steps chosen on PET-MAD-S v1.6.0, corrected to them), in the DFT code, 3 runs (116 atoms): 1,911 to 5,306 s each on 32 vCPUs (AMD EPYC 9755).", "r²SCAN+rVV10 points that relax a cluster, with the search for lower states, in the DFT code, 2 runs (116 atoms): 3,695 to 4,393 s each on 32 vCPUs (AMD EPYC).", "r²SCAN+rVV10 points that relax a cluster, with the search for lower states (first steps chosen on PET-OMat-S v1.0.0, corrected to them), in the DFT code (116 atoms): 2,335 s on 32 vCPUs (Intel Xeon).", "RPBE points that relax a cluster, with the search for lower states, in the DFT code (116 atoms): 948 s on 32 vCPUs (Intel Xeon).", "PBEsol points that relax a cluster, with the search for lower states, in the DFT code, 2 runs (116 atoms): 1,884 to 2,184 s each on 32 vCPUs (Intel Xeon).", "r²SCAN+rVV10 single points of a cluster lifted off its slab, with the search for lower states, in the DFT code, 2 runs (4 atoms): 373 to 530 s each on 8 vCPUs (AMD EPYC).", "RPBE points that relax a cluster, with the search for lower states (first steps chosen on PET-MAD-S v1.6.0, corrected to them), in the DFT code (116 atoms): 1,774 s on 32 vCPUs (Intel Xeon).", "PBEsol points that relax a cluster, with the search for lower states (first steps chosen on PET-MAD-S v1.6.0, corrected to them), in the DFT code (116 atoms): 2,966 s on 32 vCPUs (Intel Xeon)."]}